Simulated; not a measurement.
{"material": "Pm-3m LaAlO₃(110) on I-43d Bi₄Si₃O₁₂(110)", "family": "junctions of semiconductors and insulators", "design": {"substrate": "Bi4Si3O12", "film": "LaAlO3 Pm-3m", "fit": 1}, "method": "One abrupt interface between two stoichiometric slabs in vacuum, at 0 K, with the film strained to the substrate. Indices are on the axes of each space group's standard setting. Each crystal was relaxed beforehand in r²SCAN+rVV10 in VASP. The learned potential PET-MAD ranked its faces and endings, and with D3 chose the arrangement, and but for magnetic metals and some other magnets set the film's thinning and inner displacements and each slab's far face, which DFT holds as they are. r²SCAN+rVV10 in our DFT code (PAW, 480 eV, dipole correction) relaxed up to 6 Å on each side of the interface, and the same atoms of each slab alone, for up to three pairs of endings. The values are those of the pair with the highest work of separation less the cost of its two cuts, which is the potential's less what the bare slabs gain in DFT. Band edges are those of the unstrained bulk crystals in HSE06, plus any spin–orbit shift, lined up by the atoms' potentials in each slab's middle, and followed to the interface along any field there. The spin–orbit shifts of Bi₄Si₃O₁₂ are HSE06's own, on that build. They're how far the whole zone's edges move, against the mean potential, when the coupling is turned on. The spin–orbit shifts of LaAlO₃ are from r²SCAN in VASP.", "check_against_measurements": {"summary": "The valence offsets were compared with published measurements on 103 pairs, whatever face was measured, and the conduction offsets on 40, many of them derived from measured gaps. They were 0.91 and 0.93 eV off (root mean square). Half of the valence offsets were within 0.38 eV, but 19 missed by over 1 eV, and the worst by 3.9 eV. Sorted afterwards, those with a face that is said to be made neutral by a partly filled plane, or with a warning of a field, did no better than predicting no change, and those with a gap of over 6 eV were about 1.2 eV off. The work and the dipole are unchecked. About a fifth of the library was added after this comparison: most of its magnets, ordered alloys and semimetals, every crystal of over 24 atoms, and those with Pr, Nd or a noble gas.", "properties": {"valence offset": {"bar": "missed, with a mean error in a change of 0.92 eV, against a bar of 0.35 and 1.76 for predicting no change", "least_change_taken_as_resolved": "0.95 eV"}, "conduction offset": {"bar": "missed, with a mean error in a change of 0.70 eV, against a bar of 0.35 and 1.42 for predicting no change", "least_change_taken_as_resolved": "0.95 eV"}}}, "warnings": ["Only those faces of Bi₄Si₃O₁₂ that have small cells were tried, so it may have one of lower energy.", "Nothing tests how far the two crystals would react in time, or whether this interface could be grown. Other faces, endings or oxygen contents can give very different values."], "caution": "Some of these results are doubtful; see the notes after them.", "substrate": {"formula": "Bi4Si3O12", "space_group": "I-43d", "lattice_lengths_A": [10.239, 10.239, 10.239], "face": "(110)", "cells_in_the_ending": 1, "outer_planes_before_relaxing": "O, Bi at 0.6 Å, O at 1.1 Å, BiSiO₂ at 1.7 Å (the cut goes through a plane of Bi₂, and leaves it partly filled, with Bi)", "on_the_relaxed_bare_face": "each element's outermost atom lies at a depth of 0.0 Å for O, 0.7 Å for Bi and 1.3 Å for Si", "hse06_gap_eV": 4.69, "r2scan_rvv10_gap_without_spin_orbit_coupling_eV": 4.54, "spin_orbit_coupling_included": true, "bare_ionisation_energy_eV": 7.23, "bare_electron_affinity_eV": 2.54}, "film": {"formula": "LaAlO3", "space_group": "Pm-3m", "lattice_lengths_A": [3.775, 3.775, 3.775], "face": "(110)", "cells_in_the_ending": 1, "outer_planes_before_relaxing": "O, LaAlO at 1.3 Å, O₂ at 2.7 Å (the cut goes through a plane of O₂, and leaves it partly filled, with O)", "on_the_relaxed_bare_face": "each element's outermost atom lies at a depth of 0.0 Å for O, 1.0 Å for La and 1.1 Å for Al", "note": "The lattice lengths are the unstrained crystal's, and the bare levels the strained film's.", "hse06_gap_eV": 4.87, "r2scan_rvv10_gap_without_spin_orbit_coupling_eV": 4.0, "spin_orbit_coupling_included": true, "bare_ionisation_energy_eV": 7.79, "bare_electron_affinity_eV": 2.92}, "fit": "4 cells of LaAlO₃(110) on 1 of Bi₄Si₃O₁₂(110), with [1-12] along [1-1-1], in 74.1 Å² and 235 atoms; the film is strained by −4.1% and −4.1% in the plane and +2.3% along its normal", "values": {"valence_offset_eV": 0.24, "conduction_offset_eV": 0.42, "work_of_separation_J_per_m2": 1.36, "shortest_distance_across_A": 1.88, "interface_dipole_eV": 0.8, "alignment": "staggered (type II), with the lower conduction edge in Bi₄Si₃O₁₂ and the higher valence edge in LaAlO₃"}, "standard_errors": {}, "definitions": {"valence_offset_eV": "The film's valence edge less the substrate's.", "conduction_offset_eV": "The film's conduction edge less the substrate's.", "work_of_separation_J_per_m2": "The energy to part the interface into two relaxed slabs, with the film still strained.", "shortest_distance_across_A": "The shortest distance between an atom of the substrate and one of the film.", "interface_dipole_eV": "How far joining raises the film's levels against the substrate's, from where a common vacuum level puts them."}, "search": ["the learned potential PET-MAD, with D3's dispersion, relaxed 32 placings, and has a work of separation of 1.43 J/m² for this one", "Bi₄Si₃O₁₂ ends, before relaxing and in one cell of its face, in O, Bi at 0.6 Å, O at 1.1 Å, BiSiO₂ at 1.7 Å (the cut goes through a plane of Bi₂, and leaves it partly filled, with Bi)", "LaAlO₃ ends, before relaxing and in one cell of its face, in O, LaAlO at 1.3 Å, O₂ at 2.7 Å (the cut goes through a plane of O₂, and leaves it partly filled, with O)"], "other_endings": [], "bonding": "shortest distance across 1.88 Å (Al–O, the film's atom first); contacts within 1.17 times their covalent radii and 0.7 Å of both atoms' shortest: Al–O 2.7 per nm² at 1.88–1.95 Å, O–Bi 6.7 per nm² at 2.13–2.40 Å, La–O 8.1 per nm² at 2.38–2.86 Å, La–Si 1.3 per nm² at 3.09 Å", "structure": {"cell_A": [[8.867, 0.0, 0.0], [-2.956, 8.36, 0.0], [0.0, 0.0, 51.2]], "symbols": "O Bi O Si O O Bi O O Si O O Bi O O Si O O Bi Bi O O Si O O Bi O O Si O O Bi O O Si O O Bi Bi O O Si O O Bi O O Si O O Bi O O Si O O Bi Bi O O Si O O Bi O O Si O O Bi O O Si O O Bi Bi O O Si O O Bi O O Si O O Bi O O Si O Bi O O La Al O O O La Al O O O La Al O O O La Al O O O La Al O O O La Al O O O La Al O O O La Al O O O La Al O O O La Al O O O La Al O O O La Al O O O La Al O O O La Al O O O La Al O O O La Al O O O La Al O O O La Al O O O La Al O O O La Al O O O La Al O O O La Al O O O La Al O O O La Al O O O La Al O O O La Al O O O La Al O O O La Al O O", "substrate_atoms": 95, "positions_from_the_learned_potential_A": [[-1.24, 4.66, 6.76], [5.41, 4.82, 7.48], [4.1, 3.22, 7.72], [-0.74, 3.81, 8.04], [-0.19, 2.3, 7.91], [6.65, 3.7, 8.8], [0.67, 7.05, 8.38], [4.18, 0.7, 8.63], [4.49, 8.1, 8.88], [3.81, 2.23, 8.98], [0.28, 4.7, 8.98], [2.23, 2.37, 9.41], [0.36, 1.0, 9.43], [4.86, 5.55, 9.56], [2.39, 6.4, 9.41], [3.93, 6.91, 9.78], [-0.51, 7.37, 10.1], [4.6, 2.64, 10.36], [6.09, 4.13, 10.95], [1.61, 4.24, 10.66], [0.07, 2.56, 11.16], [3.82, 7.35, 11.35], [-0.73, 6.8, 11.62], [6.55, 6.5, 11.82], [0.09, 5.42, 11.86], [4.89, 0.67, 11.88], [6.56, 2.07, 12.15], [4.52, 4.6, 12.41], [-0.73, 2.07, 12.54], [-0.2, 7.9, 12.7], [-0.2, 0.61, 12.96], [4.91, 6.95, 13.17], [2.12, 4.02, 13.21], [3.86, 2.05, 13.24], [3.69, 3.66, 13.44], [2.76, 8.21, 13.76], [-0.57, 3.07, 13.83], [0.48, 4.92, 14.34], [1.96, 0.74, 14.34], [-2.05, 7.25, 14.86], [4.24, 4.03, 14.93], [2.22, 7.84, 15.25], [2.38, 6.23, 15.45], [0.64, 8.2, 15.48], [6.39, 2.77, 15.52], [-1.68, 4.79, 15.73], [1.28, 3.72, 15.99], [-2.22, 6.27, 16.15], [6.04, 0.36, 16.32], [5.08, 6.29, 16.58], [3.43, 4.86, 16.79], [1.6, 1.25, 16.83], [8.03, 2.23, 16.86], [0.74, 2.61, 17.06], [5.34, 3.25, 17.38], [-1.35, 6.75, 17.45], [3.0, 0.0, 17.96], [7.43, 0.0, 17.96], [3.08, 6.75, 18.48], [0.91, 3.25, 18.55], [5.17, 2.61, 18.87], [3.6, 2.23, 19.07], [6.04, 1.25, 19.1], [-1.0, 4.86, 19.14], [0.64, 6.29, 19.35], [1.63, 0.31, 19.75], [2.21, 6.31, 19.8], [5.64, 3.71, 19.96], [2.84, 4.82, 20.19], [1.94, 2.74, 20.39], [5.06, 8.18, 20.53], [6.59, 6.17, 20.27], [-2.24, 7.73, 20.72], [0.06, 4.39, 21.01], [2.4, 7.24, 21.13], [6.45, 0.78, 21.58], [4.77, 4.87, 21.47], [3.61, 3.1, 22.3], [-1.76, 7.74, 22.29], [-0.57, 3.71, 22.34], [-0.39, 2.09, 22.12], [6.68, 3.93, 22.35], [0.84, 6.71, 23.33], [3.65, 0.55, 23.1], [4.48, 8.24, 23.45], [3.76, 2.1, 23.61], [0.12, 4.31, 23.68], [2.6, 2.38, 24.75], [0.67, 0.87, 23.75], [5.07, 6.74, 25.51], [2.91, 6.16, 23.92], [3.82, 7.31, 24.63], [5.21, 2.32, 24.25], [6.2, 4.18, 24.59], [2.97, 8.28, 25.63], [6.96, 2.21, 44.44], [7.91, 0.42, 43.41], [-1.06, 3.41, 43.33], [0.61, 2.63, 43.6], [-0.24, 4.57, 42.07], [7.19, 2.53, 41.88], [0.5, 2.48, 40.58], [6.4, 1.42, 40.64], [7.88, 0.37, 40.62], [7.13, 2.45, 39.23], [-0.25, 4.55, 39.28], [1.97, 4.56, 37.9], [-0.98, 3.52, 37.9], [0.5, 2.47, 37.9], [-0.24, 4.56, 36.53], [7.15, 2.47, 36.53], [0.5, 2.47, 35.16], [0.5, 5.61, 35.16], [1.97, 4.56, 35.16], [7.15, 2.47, 33.8], [-0.24, 4.56, 33.8], [1.97, 4.56, 32.43], [-0.98, 3.52, 32.43], [0.5, 2.47, 32.43], [-0.22, 4.55, 31.09], [7.12, 2.49, 31.09], [0.56, 2.53, 29.72], [0.5, 5.61, 29.69], [2.02, 4.62, 29.79], [7.12, 2.5, 28.4], [-0.18, 4.57, 28.34], [1.98, 4.43, 25.83], [-0.96, 3.5, 27.15], [0.58, 2.57, 26.89], [7.25, 2.67, 25.7], [1.05, 0.12, 44.44], [-0.96, 6.69, 43.41], [1.9, 1.32, 43.33], [3.56, 0.54, 43.6], [2.72, 2.48, 42.07], [1.28, 0.44, 41.88], [3.46, 0.39, 40.58], [-2.46, 7.69, 40.64], [-0.99, 6.64, 40.62], [1.22, 0.36, 39.23], [2.7, 2.46, 39.28], [4.93, 2.47, 37.9], [1.97, 1.43, 37.9], [3.45, 0.38, 37.9], [2.71, 2.47, 36.53], [1.24, 0.38, 36.53], [3.45, 0.38, 35.16], [3.45, 3.52, 35.16], [4.93, 2.47, 35.16], [1.24, 0.38, 33.8], [2.71, 2.47, 33.8], [4.93, 2.47, 32.43], [1.97, 1.43, 32.43], [3.45, 0.38, 32.43], [2.68, 2.46, 31.02], [1.24, 0.34, 31.13], [3.46, 0.38, 29.75], [3.47, 3.53, 29.64], [4.89, 2.37, 29.72], [1.31, 0.47, 28.45], [2.78, 2.6, 28.15], [4.96, 2.35, 26.99], [1.97, 1.41, 26.98], [3.54, 0.49, 26.92], [1.12, 0.21, 25.86], [4.01, 4.3, 44.44], [4.95, 2.51, 43.41], [4.85, 5.5, 43.33], [6.52, 4.72, 43.6], [5.67, 6.66, 42.07], [4.23, 4.62, 41.88], [6.41, 4.57, 40.58], [3.45, 3.51, 40.64], [4.93, 2.46, 40.62], [4.18, 4.54, 39.23], [5.66, 6.64, 39.28], [-0.98, 6.65, 37.9], [4.93, 5.61, 37.9], [6.41, 4.56, 37.9], [5.67, 6.65, 36.53], [4.19, 4.56, 36.53], [6.41, 4.56, 35.16], [-2.46, 7.7, 35.16], [-0.98, 6.65, 35.16], [4.19, 4.56, 33.8], [5.67, 6.65, 33.8], [-0.98, 6.65, 32.43], [4.93, 5.61, 32.43], [6.41, 4.56, 32.43], [5.62, 6.65, 31.06], [4.21, 4.49, 31.13], [6.41, 4.56, 29.8], [-2.49, 7.72, 29.74], [-1.08, 6.59, 29.73], [4.47, 4.54, 28.51], [5.56, 6.81, 28.24], [-1.01, 6.75, 27.11], [4.79, 5.57, 27.03], [6.59, 4.79, 26.91], [4.29, 4.27, 25.84], [1.05, 6.39, 44.44], [2.0, 4.6, 43.41], [1.9, 7.59, 43.33], [3.56, 6.81, 43.6], [5.67, 0.39, 42.07], [1.28, 6.71, 41.88], [3.46, 6.66, 40.58], [0.49, 5.6, 40.64], [1.97, 4.55, 40.62], [1.22, 6.63, 39.23], [5.66, 0.37, 39.28], [7.89, 0.38, 37.9], [1.97, 7.7, 37.9], [3.45, 6.65, 37.9], [5.67, 0.38, 36.53], [1.24, 6.65, 36.53], [3.45, 6.65, 35.16], [6.41, 1.43, 35.16], [7.89, 0.38, 35.16], [1.24, 6.65, 33.8], [5.67, 0.38, 33.8], [7.89, 0.38, 32.43], [1.97, 7.7, 32.43], [3.45, 6.65, 32.43], [5.7, 0.36, 31.09], [1.19, 6.67, 31.1], [3.4, 6.61, 29.66], [6.41, 1.4, 29.74], [7.93, 0.46, 29.75], [1.06, 6.82, 28.44], [5.77, 0.28, 28.31], [7.91, 0.47, 27.06], [1.9, 7.54, 26.95], [3.08, 6.18, 27.13], [0.78, 6.52, 25.56]], "relaxed_positions_A": [[-1.24, 4.66, 6.76], [5.41, 4.82, 7.48], [4.1, 3.22, 7.72], [-0.74, 3.81, 8.04], [-0.19, 2.3, 7.91], [6.65, 3.7, 8.8], [0.67, 7.05, 8.38], [4.18, 0.7, 8.63], [4.49, 8.1, 8.88], [3.81, 2.23, 8.98], [0.28, 4.7, 8.98], [2.23, 2.37, 9.41], [0.36, 1.0, 9.43], [4.86, 5.55, 9.56], [2.39, 6.4, 9.41], [3.93, 6.91, 9.78], [-0.51, 7.37, 10.1], [4.6, 2.64, 10.36], [6.09, 4.13, 10.95], [1.61, 4.24, 10.66], [0.07, 2.56, 11.16], [3.82, 7.35, 11.35], [-0.73, 6.8, 11.62], [6.55, 6.5, 11.82], [0.09, 5.42, 11.86], [4.89, 0.67, 11.88], [6.56, 2.07, 12.15], [4.52, 4.6, 12.41], [-0.73, 2.07, 12.54], [-0.2, 7.9, 12.7], [-0.2, 0.61, 12.96], [4.91, 6.95, 13.17], [2.12, 4.02, 13.21], [3.86, 2.05, 13.24], [3.69, 3.66, 13.44], [2.76, 8.21, 13.76], [-0.57, 3.07, 13.83], [0.48, 4.92, 14.34], [1.96, 0.74, 14.34], [-2.05, 7.25, 14.86], [4.24, 4.03, 14.93], [2.22, 7.84, 15.25], [2.38, 6.23, 15.45], [0.64, 8.2, 15.48], [6.39, 2.77, 15.52], [-1.68, 4.79, 15.73], [1.28, 3.72, 15.99], [-2.22, 6.27, 16.15], [6.04, 0.36, 16.32], [5.08, 6.29, 16.58], [3.43, 4.86, 16.79], [1.6, 1.25, 16.83], [8.03, 2.23, 16.86], [0.74, 2.61, 17.06], [5.34, 3.25, 17.38], [-1.35, 6.75, 17.45], [3.0, 0.0, 17.96], [7.43, 0.0, 17.96], [3.08, 6.75, 18.48], [0.91, 3.25, 18.55], [5.17, 2.61, 18.87], [3.6, 2.23, 19.07], [6.04, 1.25, 19.1], [-1.0, 4.86, 19.14], [0.64, 6.29, 19.35], [1.69, 0.29, 19.76], [2.21, 6.32, 19.81], [5.66, 3.72, 19.93], [2.82, 4.82, 20.18], [1.96, 2.76, 20.4], [5.11, 8.3, 20.51], [6.49, 6.18, 20.12], [-2.23, 7.7, 20.7], [-0.03, 4.37, 21.03], [2.43, 7.27, 21.12], [6.5, 0.75, 21.65], [4.82, 4.9, 21.45], [3.71, 3.09, 22.14], [-1.81, 7.54, 22.25], [-0.65, 3.74, 22.4], [-0.3, 2.15, 22.35], [6.59, 3.83, 22.41], [0.7, 6.69, 23.41], [3.18, 0.67, 23.19], [4.34, 8.16, 23.45], [3.55, 2.22, 23.54], [-0.06, 4.55, 23.7], [2.24, 2.69, 24.39], [0.85, 0.79, 23.78], [4.92, 6.77, 25.61], [2.75, 6.1, 24.04], [3.68, 7.3, 24.67], [4.93, 2.32, 24.34], [5.99, 4.15, 24.69], [2.8, 8.29, 25.66], [6.77, 2.25, 44.6], [7.72, 0.46, 43.57], [-1.25, 3.45, 43.5], [0.42, 2.67, 43.77], [-0.43, 4.61, 42.23], [7.0, 2.57, 42.05], [0.31, 2.52, 40.75], [6.21, 1.46, 40.8], [7.69, 0.41, 40.79], [6.94, 2.49, 39.39], [-0.44, 4.59, 39.44], [1.78, 4.6, 38.06], [-1.17, 3.56, 38.06], [0.31, 2.51, 38.06], [-0.43, 4.6, 36.7], [6.96, 2.51, 36.7], [0.31, 2.51, 35.33], [0.31, 5.65, 35.33], [1.78, 4.6, 35.33], [6.96, 2.51, 33.97], [-0.43, 4.6, 33.97], [1.78, 4.6, 32.6], [-1.17, 3.56, 32.6], [0.31, 2.51, 32.6], [-0.41, 4.6, 31.23], [6.94, 2.53, 31.24], [0.36, 2.58, 29.89], [0.31, 5.66, 29.81], [1.82, 4.65, 29.9], [6.94, 2.53, 28.52], [-0.42, 4.62, 28.49], [1.78, 4.47, 25.9], [-1.15, 3.54, 27.27], [0.42, 2.66, 27.02], [7.04, 2.69, 25.82], [0.86, 0.16, 44.6], [-1.15, 6.73, 43.57], [1.71, 1.36, 43.5], [3.37, 0.58, 43.77], [2.53, 2.52, 42.23], [1.09, 0.48, 42.05], [3.27, 0.43, 40.75], [-2.65, 7.73, 40.8], [-1.18, 6.68, 40.79], [1.03, 0.4, 39.39], [2.51, 2.5, 39.44], [4.74, 2.51, 38.06], [1.78, 1.47, 38.06], [3.26, 0.42, 38.06], [2.52, 2.51, 36.7], [1.05, 0.42, 36.7], [3.26, 0.42, 35.33], [3.26, 3.56, 35.33], [4.74, 2.51, 35.33], [1.05, 0.42, 33.97], [2.52, 2.51, 33.97], [4.74, 2.51, 32.6], [1.78, 1.47, 32.6], [3.26, 0.42, 32.6], [2.49, 2.5, 31.18], [1.04, 0.39, 31.28], [3.27, 0.42, 29.92], [3.28, 3.57, 29.8], [4.72, 2.41, 29.86], [1.1, 0.49, 28.61], [2.59, 2.59, 28.36], [4.77, 2.4, 27.19], [1.77, 1.44, 27.23], [3.35, 0.56, 26.98], [0.97, 0.33, 26.0], [3.82, 4.34, 44.6], [4.76, 2.55, 43.57], [4.66, 5.54, 43.5], [6.33, 4.76, 43.77], [5.48, 6.7, 42.23], [4.04, 4.66, 42.05], [6.22, 4.61, 40.75], [3.26, 3.55, 40.8], [4.74, 2.5, 40.79], [3.99, 4.58, 39.39], [5.47, 6.68, 39.44], [-1.17, 6.69, 38.06], [4.74, 5.65, 38.06], [6.22, 4.6, 38.06], [5.48, 6.69, 36.7], [4.0, 4.6, 36.7], [6.22, 4.6, 35.33], [-2.65, 7.74, 35.33], [-1.17, 6.69, 35.33], [4.0, 4.6, 33.97], [5.48, 6.69, 33.97], [-1.17, 6.69, 32.6], [4.74, 5.65, 32.6], [6.22, 4.6, 32.6], [5.42, 6.69, 31.19], [4.02, 4.54, 31.27], [6.22, 4.6, 29.95], [-2.68, 7.76, 29.89], [-1.27, 6.64, 29.87], [4.28, 4.56, 28.62], [5.36, 6.84, 28.34], [-1.21, 6.78, 27.23], [4.59, 5.6, 27.13], [6.39, 4.82, 26.96], [4.09, 4.26, 25.94], [0.86, 6.43, 44.6], [1.81, 4.64, 43.57], [1.71, 7.63, 43.5], [3.37, 6.85, 43.77], [5.48, 0.43, 42.23], [1.09, 6.75, 42.05], [3.27, 6.7, 40.75], [0.3, 5.64, 40.8], [1.78, 4.59, 40.79], [1.03, 6.67, 39.39], [5.47, 0.41, 39.44], [7.7, 0.42, 38.06], [1.78, 7.74, 38.06], [3.26, 6.69, 38.06], [5.48, 0.42, 36.7], [1.05, 6.69, 36.7], [3.26, 6.69, 35.33], [6.22, 1.47, 35.33], [7.7, 0.42, 35.33], [1.05, 6.69, 33.97], [5.48, 0.42, 33.97], [7.7, 0.42, 32.6], [1.78, 7.74, 32.6], [3.26, 6.69, 32.6], [5.5, 0.39, 31.23], [1.0, 6.72, 31.22], [3.22, 6.64, 29.78], [6.23, 1.44, 29.88], [7.73, 0.49, 29.87], [0.84, 6.88, 28.52], [5.58, 0.32, 28.4], [7.71, 0.5, 27.11], [1.72, 7.59, 27.03], [2.89, 6.22, 27.22], [0.56, 6.55, 25.61]], "largest_force_eV_per_A": 0.027}, "notes_on_the_results": {"warnings": ["Bi₄Si₃O₁₂'s bare levels, and so the dipole, are those of its partly filled plane, and may be far from a real surface's. So may the line-up, where the crystals hardly bond.", "In the slab of LaAlO₃, the elements' potentials have shifted from the bulk's by amounts that differ by 0.48 eV, and their mean places its edges.", "LaAlO₃'s bare levels, and so the dipole, are those of its partly filled plane, and may be far from a real surface's. So may the line-up, where the crystals hardly bond.", "The joined cell has rearranged, moving an atom of O in Bi₄Si₃O₁₂ by 2.1 Å and an atom of La in LaAlO₃ by 1.3 Å, and another search could end elsewhere.", "Alone, the slab of Bi₄Si₃O₁₂ has rearranged, moving an atom of O by 1.2 Å, much as in the joined cell. Its bare levels are that slab's, and the work is measured against it.", "The comparison with measurements had no search of the whole zone, and took every spin–orbit shift from r²SCAN, so it doesn't test how the edges of Bi₄Si₃O₁₂ are found here."]}, "run_times": ["structure search with the learned potential PET-MAD and D3 (235 atoms): 1,102 s on 16 vCPUs (AMD EPYC).", "r²SCAN+rVV10 potentials and edges of a bulk crystal in our DFT code, 2 runs (5 to 38 atoms): 4 to 25 s each on 16 vCPUs (AMD EPYC).", "HSE06 band edges of a bulk crystal in our DFT code (38 atoms): 42 s on 60 vCPUs (AMD EPYC).", "HSE06 band edges of a bulk crystal in our DFT code (5 atoms): 5 s on 16 vCPUs (AMD EPYC).", "r²SCAN+rVV10 relaxation of a slab in our DFT code, 4 runs (95 to 235 atoms): 69 to 1,942 s each on 16 vCPUs (AMD EPYC).", "r²SCAN+rVV10 single point of a slab in our DFT code (235 atoms): 295 s on 60 vCPUs (Intel Xeon).", "r²SCAN+rVV10 single point of a slab in our DFT code, 2 runs (95 to 140 atoms): 91 to 178 s each on 16 vCPUs (AMD EPYC).", "HSE06 band edges of Bi₄Si₃O₁₂, at listed points and over the zone, in our DFT code (38 atoms): 83 s on 16 vCPUs (Intel Xeon).", "HSE06 band edges of Bi₄Si₃O₁₂ over the zone, without and with spin–orbit coupling, each started from r²SCAN, in our DFT code (38 atoms): 3,776 s on 16 vCPUs (Intel Xeon).", "HSE06 band edges of LaAlO₃, at listed points and over the zone, in our DFT code (5 atoms): 9 s on 16 vCPUs (AMD EPYC)."]}